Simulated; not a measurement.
{"formula": "Sr2TeSe5", "space_group": "P2_12_12", "property": "Bader charges", "method": {"name": "r²SCAN+rVV10, with Bader's analysis of the density", "program": "our DFT code", "known_error": "In our tests on over 100 crystals, our DFT code's and VASP's mean charges of an element differed by 0.01 e in the median, and by about 0.3 e at most, in perchlorates, where our DFT code's match a calculation with all the electrons."}, "notes": ["Sites are numbered by element in the order of the structure's list, and are given only where an element's atoms differ by 0.05 e or more.", "A Bader charge is not an oxidation state: in a salt it's usually smaller, and in an alloy it also counts how the atoms share the space.", "Our own script averages the atoms' charges, and gives any maximum of the density on a bond between two like atoms of a non-metal or metalloid to those atoms.", "The values leave out spin–orbit coupling."], "caution": "The crystal's structure or ground state is in some doubt; see the notes after the results.", "values": {"mean_charges_e": {"Sr": 1.51, "Te": 0.88, "Se": -0.78}, "charges_of_unlike_sites_e": {"Se1": -0.24, "Se2": -0.68, "Se3": -0.64, "Se4": -0.58, "Se5": -1.14, "Se6": -1.08}, "mean_basin_volumes_Å3": {"Sr": 18.7, "Te": 23.2, "Se": 31.2}}, "structure": {"cell": {"a": 12.695, "b": 16.472, "c": 4.144}, "sites": [["Sr", "4c", 0.1293, 0.1796, 0.4956], ["Sr", "4c", 0.2443, 0.9302, 0.4941], ["Te", "4c", 0.0538, 0.6232, 0.9918], ["Se", "2a", 0, 0, 0.3474], ["Se", "2b", 0, 0.5, 0.5427], ["Se", "4c", 0.0513, 0.8872, 0.0075], ["Se", "4c", 0.1022, 0.7292, 0.5403], ["Se", "4c", 0.1534, 0.3169, 0.9985], ["Se", "4c", 0.2446, 0.0698, 0.991]], "relaxed_in": "r²SCAN+rVV10", "starting_structure": "a guess, made by putting other elements into another crystal's structure, and relaxing or resizing it with learned potentials"}, "ground_state": {"method": "r²SCAN+rVV10", "program": "our DFT code", "energy_above_hull_meV_per_atom": 0, "magnetic_order": "none"}, "notes_on_the_results": {"notes": ["The remaining notes are on the crystal's structure and ground state.", "The ground state's band edges weren't searched for again with spin–orbit coupling, so its gap with that may be too wide.", "In r²SCAN+rVV10, a gap as narrow as this crystal's is often half the real one, or less."]}, "run_times": {"this_property": ["Our DFT code, r²SCAN+rVV10 single point with Bader charges (32 atoms, 60 k-points): 80 s on 16 vCPUs (AMD EPYC)."]}}